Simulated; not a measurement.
{"formula": "La3Ni8Au", "space_group": "R3m", "property": "orbital make-up of the electronic states", "method": {"name": "r²SCAN, with Löwdin's projections of the states", "program": "our DFT code", "known_error": "In our tests on 61 crystals, our DFT code and VASP agreed within 0.05 eV on a centre and 1 point on a share nine times in ten, but another choice of orbitals often changes a share by 10 to 60% of itself, and typically moves a centre by 0.1 eV, or by 0.3 for an early metal's d and 0.7 for a metal's p."}, "notes": ["Our DFT code projects the states on free atoms' orbitals, made orthogonal by Löwdin's method, and our own script averages over energy, so counts and shares are approximate.", "A shell's centre is the mean energy of the middle 80% of its filled states, over all its element's atoms, and its marks are the means around their 10% and 90% points. Its count includes its share of the bonds, so a formally empty shell has one too.", "Energies are from the Fermi level, and states are counted down to −12 eV, or −17 for La 5d. A shell may have gaps between its marks, so its centre is a mean and needn't be a level. Weight in a distant band can pull a mark far out, and the centre too.", "Densities of states are of both spins, and are converged to about 5%, except beside narrow peaks and in dips. Those at the Fermi level are averaged over about 0.1 eV, so beside a steep edge they take in its tail.", "The rest of the states lies in shells that aren't named, such as most elements' outer s, or in no orbital, as between the atoms. Most metals' empty p shells aren't projected on, so their neighbours' counts and shares take in part of that weight.", "The d shell of La is wide enough to take in part of the neighbours' states, so its weight in the filled states and at the Fermi level can be too high.", "The f shell of La is empty in the free atom, so its count is mixed in from other states, and its weight in the filled states and at the Fermi level depends much on the projection.", "These states are calculated without spin–orbit coupling, which would split Au 5d."], "caution": "The crystal's structure or ground state is in some doubt; see the notes after the results.", "values": {"filled_shells": {"La 5d": {"electrons_per_atom": 2.6, "centre_eV": -2.86, "lower_mark_eV": -5.2, "upper_mark_eV": -0.9}, "La 4f": {"electrons_per_atom": 0.3, "centre_eV": -1.85, "lower_mark_eV": -3.8, "upper_mark_eV": -0.6}, "Ni 3d": {"electrons_per_atom": 8.9, "centre_eV": -1.7, "lower_mark_eV": -3.0, "upper_mark_eV": -0.7}, "Au 5d": {"electrons_per_atom": 9.6, "centre_eV": -4.75, "lower_mark_eV": -5.5, "upper_mark_eV": -2.6}}, "states_at_the_fermi_level_per_eV_per_atom": 0.54, "mean_states_per_eV_per_atom_in_ranges_from_the_fermi_level": {"−1.5 to 0 eV": 1.97, "−0.3 to 0 eV": 0.56, "0 to 0.3 eV": 0.48, "0 to 1.5 eV": 0.62}, "shares_at_the_fermi_level_percent": {"Ni 3d": 67, "La 5d": 15, "La 4f": 2, "Au 5d": 1, "the rest": 16}, "states_at_the_fermi_level_per_eV_per_atom_of_its_element": {"La 5d": 0.32, "La 4f": 0.033, "Ni 3d": 0.54, "Au 5d": 0.04}}, "structure": {"cell": {"a": 5.058, "c": 25.118}, "sites": [["La", "3a", 0, 0, 0], ["La", "3a", 0, 0, 0.1285], ["La", "3a", 0, 0, 0.5145], ["Ni", "3a", 0, 0, 0.3179], ["Ni", "3a", 0, 0, 0.8187], ["Ni", "9b", 0.1686, 0.8314, 0.4001], ["Ni", "9b", 0.1679, 0.8321, 0.9028], ["Au", "3a", 0, 0, 0.6348]], "relaxed_in": "r²SCAN", "starting_structure": "a guess, made by putting other elements into a known structure and scaling its cell"}, "ground_state": {"method": "r²SCAN", "program": "our DFT code", "energy_above_hull_meV_per_atom": 80, "magnetic_order": "ferromagnetic", "kind_of_order_is_decided_in_this_method": false}, "notes_on_the_results": {"notes": ["Within 1.5 eV of the Fermi level the density of states, per eV and atom and averaged over about 0.1 eV, is highest (3.64) at −1.00 eV. It stays above half of that from −2.68 to −0.68 eV, which reaches beyond those 1.5 eV. Within 1.5 eV of the Fermi level it is lowest (0.39) at +0.30 eV.", "The remaining notes are on the crystal's structure and ground state.", "DFT often gives a metal weak moments that the real one lacks, so this one's may not be real."]}, "run_times": {"this_property": ["Our DFT code, r²SCAN single point with density of states, 3 runs (12 atoms, 15×15×15 k-mesh for the density of states, spin-polarised): from 7.5 min (13×13×13 k-mesh) to 15 min (8×8×8 k-mesh) on 16 vCPUs, summing to 30 min."]}}